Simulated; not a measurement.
{"formula": "La3YSe6", "space_group": "Pnnm", "property": "effective masses", "method": {"name": "r²SCAN+rVV10 without spin–orbit coupling or phonons, as the bare bands' conductivity masses, averaged over each edge's carriers at 300 K", "program": "The DFT code and BoltzTraP2 26.3.1", "known_error": "In our tests against HSE06 with spin–orbit coupling, r²SCAN's mean masses were 8% off for the electrons of 12 semiconductors and 13% off for the holes of nine, which were mostly too light."}, "notes": ["A carrier's mass is the harmonic mean over directions.", "The distance to the next band is the least at one k-point, among the states within 0.1 eV of the edge."], "caution": "The crystal's structure or ground state is in some doubt; see the notes after the results.", "values": {"electron_mass_mₑ": 0.49, "electron_masses_by_direction_mₑ": {"along c": 0.35, "along b": 0.59, "along a": 0.63}, "electron_density_of_states_mass_mₑ": 0.49, "effective_density_of_conduction_states_at_300_K_per_cm3": 8.5e+18, "conduction_bottom_at": "Γ", "distance_to_the_next_conduction_band_eV": 0.18, "hole_mass_mₑ": 0.55, "hole_masses_by_direction_mₑ": {"along b": 0.29, "along c": 0.98, "along a": 1.0}, "hole_density_of_states_mass_mₑ": 0.61, "effective_density_of_valence_states_at_300_K_per_cm3": 1.2e+19, "valence_top_at": "Γ", "distance_to_the_next_valence_band_eV": 0.1}, "structure": {"cell": {"a": 14.75, "b": 17.788, "c": 4.187}, "sites": [["La", "4g", 0.2498, 0.1012, 0], ["La", "4g", 0.3184, 0.8487, 0], ["La", "4g", 0.4521, 0.2811, 0], ["Y", "2a", 0, 0, 0], ["Y", "2c", 0, 0.5, 0], ["Se", "4g", 0.1047, 0.2463, 0], ["Se", "4g", 0.1246, 0.8872, 0], ["Se", "4g", 0.1862, 0.7096, 0], ["Se", "4g", 0.1897, 0.4763, 0], ["Se", "4g", 0.4066, 0.579, 0], ["Se", "4g", 0.4768, 0.1066, 0]], "relaxed_in": "r²SCAN+rVV10", "starting_structure": "a guess, made by putting other elements into another crystal's structure, and relaxing or resizing it with learned potentials"}, "ground_state": {"method": "r²SCAN+rVV10", "program": "dft", "energy_above_hull_meV_per_atom": 0, "magnetic_order": "none"}, "notes_on_the_results": {"notes": ["The remaining notes are on the crystal's structure and ground state.", "At its size, the gap in r²SCAN+rVV10 is typically 20 to 40% too narrow, by our tests, and can be under half the real one."]}, "run_times": {"this_property": ["r²SCAN+rVV10 single point with band energies, 6 runs (40 atoms, 24 k-points): from 48 s (bands at 18 k-points) to 11 min (bands at 320 k-points) on 16 vCPUs, summing to 23 min.", "BoltzTraP2, band interpolation and Boltzmann transport (40 atoms, 9 bands, 291 irreducible k-points): 7 s on 4 vCPUs (Intel Xeon).", "Together these used 6.0 vCPU-hours."]}}